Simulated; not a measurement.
{"formula": "Fr2AuAsCl6", "space_group": "Fm-3m", "property": "band gap", "method": {"name": "HSE06, without phonons or spin–orbit coupling, but for the values that name the coupling", "program": "dft", "known_error": "In our tests on 27 semiconductors to which it gave under 1 eV, HSE06 missed the measured gap by 0.2 eV on average."}, "notes": ["HSE06's band edges were sought on its k-mesh, at points where the ground state's bands lie at or near their edges, and where its own levels pointed to a narrower gap. So a place that symmetry doesn't fix is usually taken from those bands, and is only rough.", "The change that spin–orbit coupling makes to the gap is from HSE06 made self-consistent with it.", "In our tests on 16 gaps under 4 eV, HSE06 with the coupling was 0.2 eV narrower than measured on average, and it can be 1 eV narrower in an ionic crystal.", "Coordinates of k are in the reciprocal axes of the conventional cell.", "The remaining notes are on the crystal's structure and ground state.", "Nearly all the compounds of Fr from which the hull is built are copies of like elements' compounds, so a missing competing phase is likelier than usual."], "structure": {"cell": {"a": 10.385}, "sites": [["Fr", "8c", 0.25, 0.25, 0.25], ["As", "4a", 0, 0, 0], ["Au", "4b", 0.5, 0.5, 0.5], ["Cl", "24e", 0.2426, 0, 0]], "relaxed_in": "r²SCAN+rVV10", "starting_structure": "a guess, made by putting other elements into a known structure and scaling its cell"}, "values": {"band_gap_eV": 0.8, "gap_type": "indirect", "valence_top_at": "X", "conduction_bottom_at": "L", "least_direct_gap_eV": 2.24, "least_direct_gap_at": "near k = (0.77, 0.5, 0.23)", "band_gap_with_spin_orbit_eV": 0.72, "least_direct_gap_with_spin_orbit_eV": 2.14}, "ground_state": {"method": "r²SCAN+rVV10", "program": "dft", "energy_above_hull_meV_per_atom": 91, "band_gap_eV": 0.22, "band_gap_with_spin_orbit_eV": 0.13, "magnetic_order": "none"}, "run_times": {"this_property": ["HSE06 single point with band energies (10 atoms, 4×4×4 k-mesh, bands at 1 k-point): 26 s on 32 vCPUs (Intel Xeon).", "HSE06 single point with band energies (10 atoms, 16 k-points, bands at 2 k-points): 6 s on 16 vCPUs (AMD EPYC).", "HSE06+SOC single point with band energies (10 atoms, 16 k-points, bands at 2 k-points): 5.5 min on 32 vCPUs (Intel Xeon).", "Together these used 3.2 vCPU-hours."]}}